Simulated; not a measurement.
{"material": "I-42d CuAlTe₂(001) on P-4m2 InGaSb₂(100) [zincblende (110)]", "family": "junctions of semiconductors and insulators", "design": {"substrate": "InGaSb2", "film": "CuAlTe2", "fit": 1}, "method": "One abrupt interface between two stoichiometric slabs in vacuum, at 0 K, with the film strained to the substrate. Indices are on the axes of each space group's standard setting. Each crystal was relaxed beforehand in r²SCAN+rVV10 in VASP. The learned potential PET-MAD ranked its faces and endings, and with D3 chose the arrangement, and but for magnetic metals and some other magnets set the film's thinning and inner displacements and each slab's far face, which DFT holds as they are. r²SCAN+rVV10 in our DFT code (PAW, 480 eV, dipole correction) relaxed up to 6 Å on each side of the interface, and the same atoms of each slab alone, for up to three pairs of endings. The values are those of the pair with the highest work of separation less the cost of its two cuts, which is the potential's less what the bare slabs gain in DFT. Band edges are those of the unstrained bulk crystals in HSE06, plus any spin–orbit shift from r²SCAN in VASP, lined up by the atoms' potentials in each slab's middle, and followed to the interface along any field there.", "check_against_measurements": {"summary": "The valence offsets were compared with published measurements on 103 pairs, whatever face was measured, and the conduction offsets on 40, many of them derived from measured gaps. They were 0.91 and 0.93 eV off (root mean square). Half of the valence offsets were within 0.38 eV, but 19 missed by over 1 eV, and the worst by 3.9 eV. Sorted afterwards, those with a face that is said to be made neutral by a partly filled plane, or with a warning of a field, did no better than predicting no change, and those with a gap of over 6 eV were about 1.2 eV off. The work and the dipole are unchecked. About a fifth of the library was added after this comparison: most of its magnets, ordered alloys and semimetals, every crystal of over 24 atoms, and those with Pr, Nd or a noble gas.", "properties": {"valence offset": {"bar": "missed, with a mean error in a change of 0.92 eV, against a bar of 0.35 and 1.76 for predicting no change", "least_change_taken_as_resolved": "0.95 eV"}, "conduction offset": {"bar": "missed, with a mean error in a change of 0.70 eV, against a bar of 0.35 and 1.42 for predicting no change", "least_change_taken_as_resolved": "0.95 eV"}}}, "known_limit": "Our DFT code often warns that a k-mesh, which is shifted off Γ, lacks the crystal's symmetry. For 107 bulk crystals with that warning, the HSE06 gaps were within 0.1 eV of VASP's. Its effect on the slabs is untested.", "warnings": ["Under this face, InGaSb₂'s ordered cell has planes with unlike shares of In and Ga, where a random alloy's are alike. So its bare levels and the values belong to this ordering and ending, and needn't be the alloy's.", "InGaSb₂ is a small ordered cell, which stands for a crystal whose mixed atoms are usually disordered. Its gap and band edges may differ from a random one's by a few tenths of an eV.", "Nothing tests how far the two crystals would react in time, or whether this interface could be grown. Other faces, endings or oxygen contents can give very different values."], "caution": "Some of these results are doubtful; see the notes after them.", "substrate": {"formula": "InGaSb2", "space_group": "P-4m2", "lattice_lengths_A": [4.445, 4.445, 6.388], "face": "(100)", "cells_in_the_ending": 1, "outer_planes_before_relaxing": "GaSb, InSb at 2.2 Å", "on_the_relaxed_bare_face": "each element's outermost atom lies at a depth of 0.0 Å for Sb, 0.9 Å for Ga and 2.4 Å for In", "hse06_gap_eV": 0.11, "r2scan_rvv10_gap_without_spin_orbit_coupling_eV": 0.06, "spin_orbit_coupling_included": true, "bare_ionisation_energy_eV": 4.59, "bare_electron_affinity_eV": 4.47}, "film": {"formula": "CuAlTe2", "space_group": "I-42d", "lattice_lengths_A": [6.017, 6.017, 11.96], "face": "(001)", "cells_in_the_ending": 1, "outer_planes_before_relaxing": "Te, CuAl at 1.5 Å, Te₂ at 3.0 Å (the cut goes through a plane of Te₂, and leaves it partly filled, with Te)", "on_the_relaxed_bare_face": "each element's outermost atom lies at a depth of 0.0 Å for Te, 2.0 Å for Cu and 2.0 Å for Al", "note": "The lattice lengths are the unstrained crystal's, and the bare levels the strained film's.", "hse06_gap_eV": 2.11, "r2scan_rvv10_gap_without_spin_orbit_coupling_eV": 1.69, "spin_orbit_coupling_included": true, "bare_ionisation_energy_eV": 5.91, "bare_electron_affinity_eV": 3.8}, "fit": "3 cells of CuAlTe₂(001) on 4 of InGaSb₂(100), with [1-10] along [010], in 113.6 Å² and 164 atoms; the film is strained by +4.5% and +0.1% in the plane and −2.8% along its normal", "values": {"valence_offset_eV": -0.68, "conduction_offset_eV": 1.32, "work_of_separation_J_per_m2": 0.52, "shortest_distance_across_A": 2.59, "interface_dipole_eV": 0.65, "alignment": "straddling (type I), with the lower conduction edge in InGaSb₂ and the higher valence edge in InGaSb₂"}, "standard_errors": {"interface_dipole_eV": 0.08, "shortest_distance_across_A": 0.05}, "definitions": {"valence_offset_eV": "The film's valence edge less the substrate's.", "conduction_offset_eV": "The film's conduction edge less the substrate's.", "work_of_separation_J_per_m2": "The energy to part the interface into two relaxed slabs, with the film still strained.", "shortest_distance_across_A": "The shortest distance between an atom of the substrate and one of the film.", "interface_dipole_eV": "How far joining raises the film's levels against the substrate's, from where a common vacuum level puts them.", "standard_errors": "Rough allowances for tied endings, a field in a slab, charge in r²SCAN's bands or a semimetal's gap on the k-mesh. They aren't statistical, and leave out the method's own error."}, "search": ["the learned potential PET-MAD, with D3's dispersion, relaxed 32 placings of 2 pairs of endings, and has a work of separation of 0.45 J/m² for this one", "InGaSb₂ ends, before relaxing and in one cell of its face, in GaSb, InSb at 2.2 Å", "CuAlTe₂ ends, before relaxing and in one cell of its face, in Te, CuAl at 1.5 Å, Te₂ at 3.0 Å (the cut goes through a plane of Te₂, and leaves it partly filled, with Te)", "InGaSb₂'s indices are on its ordered cell's axes, and its (100) is the (110) face of its parent zincblende"], "other_endings": ["in the same DFT with InGaSb₂ ending in InSb, GaSb at 2.2 Å, which ranks 0.01 J/m² behind: valence offset −0.67 eV, conduction offset +1.33 eV, dipole +0.80 eV and work of separation 0.51 J/m², with a bare ionisation energy of 4.44 eV for InGaSb₂ and Cu–Sb nearest across (its joined cell's furthest atom, of Al, moved 1.08 Å)", "another pair of endings ties with the first, in this ranking or in the potential's alone, so its values could have come first"], "bonding": "shortest distance across 2.59 Å (Al–Ga, the film's atom first); contacts within 1.17 times their covalent radii and 0.7 Å of both atoms' shortest: Al–Ga 0.9 per nm² at 2.59 Å, Cu–Sb 1.8 per nm² at 2.61–2.72 Å, Al–Sb 1.8 per nm² at 2.67–3.04 Å, Te–Ga 2.6 per nm² at 2.75–2.79 Å, Te–Sb 0.9 per nm² at 2.81 Å", "structure": {"cell_A": [[-8.889, 0.0, 0.0], [-4.445, -12.776, 0.0], [0.0, 0.0, 56.0]], "symbols": "In Sb Ga Sb In Sb Ga Sb In Sb Ga Sb In Sb Ga Sb In Sb Ga Sb In Sb Ga Sb In Sb Ga Sb In Sb Ga Sb In Sb Ga Sb In Sb Ga Sb In Sb Ga Sb In Sb Ga Sb In Sb Ga Sb In Sb Ga Sb In Sb Ga Sb In Sb Ga Sb In Sb Ga Sb In Sb Ga Sb In Sb Ga Sb In Sb Ga Sb Te Cu Al Te Te Cu Al Te Te Cu Al Te Te Cu Al Te Te Cu Al Te Te Cu Al Te Te Cu Al Te Te Cu Al Te Te Cu Al Te Te Cu Al Te Te Cu Al Te Te Cu Al Te Te Cu Al Te Te Cu Al Te Te Cu Al Te Te Cu Al Te Te Cu Al Te Te Cu Al Te Te Cu Al Te Te Cu Al Te Te Cu Al Te", "substrate_atoms": 80, "positions_from_the_learned_potential_A": [[-8.9, -6.84, 7.71], [-6.67, -1.93, 6.96], [-6.66, -3.14, 9.35], [-8.89, -4.64, 9.41], [-8.89, -6.39, 11.62], [-6.67, -1.71, 11.62], [-6.67, -3.19, 13.85], [-8.89, -4.68, 13.85], [-8.89, -6.39, 16.07], [-6.67, -1.71, 16.07], [-6.67, -3.19, 18.29], [-8.89, -4.68, 18.29], [-8.89, -6.39, 20.51], [-6.67, -1.71, 20.51], [-6.69, -3.21, 22.7], [-8.91, -4.69, 22.79], [-8.9, -6.1, 25.26], [-6.66, -1.7, 24.9], [-6.17, -3.36, 26.92], [-8.76, -4.17, 27.45], [-4.45, -6.84, 7.71], [-2.23, -1.93, 6.96], [-2.22, -3.14, 9.35], [-4.44, -4.64, 9.41], [-4.44, -6.39, 11.62], [-2.22, -1.71, 11.62], [-2.22, -3.19, 13.85], [-4.44, -4.68, 13.85], [-4.44, -6.39, 16.07], [-2.22, -1.71, 16.07], [-2.22, -3.19, 18.29], [-4.44, -4.68, 18.29], [-4.44, -6.39, 20.51], [-2.22, -1.71, 20.51], [-2.24, -3.24, 22.67], [-4.47, -4.71, 22.76], [-4.44, -6.64, 24.83], [-2.28, -1.77, 24.88], [-2.5, -3.45, 26.92], [-4.38, -5.34, 27.27], [-4.45, -0.45, 7.71], [-6.67, -8.32, 6.96], [-6.66, -9.53, 9.35], [-8.89, -11.02, 9.41], [-4.44, 0.0, 11.62], [-6.67, -8.1, 11.62], [-6.67, -9.58, 13.85], [-8.89, -11.07, 13.85], [-4.44, 0.0, 16.07], [-6.67, -8.1, 16.07], [-6.67, -9.58, 18.29], [-8.89, -11.07, 18.29], [-4.44, 0.0, 20.51], [-6.67, -8.1, 20.51], [-6.69, -9.63, 22.65], [-8.88, -11.12, 22.78], [-4.45, -0.01, 25.06], [-6.85, -8.03, 24.75], [-7.16, -9.64, 26.82], [-9.2, -11.21, 27.44], [-8.9, -0.45, 7.71], [-11.12, -8.32, 6.96], [-11.11, -9.53, 9.35], [-4.44, -11.02, 9.41], [0.0, 0.0, 11.62], [-11.11, -8.1, 11.62], [-11.11, -9.58, 13.85], [-4.44, -11.07, 13.85], [0.0, 0.0, 16.07], [-11.11, -8.1, 16.07], [-11.11, -9.58, 18.29], [-4.44, -11.07, 18.29], [0.0, 0.0, 20.51], [-11.11, -8.1, 20.51], [-11.06, -9.58, 22.77], [-4.43, -11.06, 22.75], [-0.08, -0.04, 24.98], [-10.95, -8.06, 25.02], [-11.09, -9.16, 27.47], [-4.68, -10.62, 26.78], [-6.31, -9.96, 49.04], [-4.9, -9.64, 47.03], [-7.62, -9.7, 46.98], [-12.81, -11.75, 45.78], [-3.96, -7.61, 45.74], [-10.59, -7.46, 44.39], [-10.61, -11.69, 44.3], [-6.17, -9.62, 42.84], [-10.57, -9.54, 42.83], [-8.37, -9.58, 41.43], [-3.93, -9.58, 41.42], [-3.95, -7.42, 39.93], [-12.8, -11.74, 39.93], [-10.59, -11.72, 38.53], [-10.6, -7.45, 38.5], [-10.62, -9.62, 37.02], [-6.12, -9.54, 37.02], [-3.92, -9.58, 35.61], [-8.37, -9.58, 35.61], [-12.83, -11.68, 34.12], [-3.91, -7.48, 34.12], [-10.61, -7.38, 32.72], [-10.6, -11.69, 32.81], [-5.93, -9.65, 31.02], [-10.41, -9.56, 31.37], [-8.34, -10.27, 29.87], [-3.49, -9.85, 29.61], [-12.65, -12.33, 28.81], [-10.75, -5.7, 49.04], [-9.34, -5.38, 47.03], [-3.17, -5.44, 46.98], [-8.36, -7.49, 45.78], [-8.4, -3.35, 45.74], [-6.15, -3.2, 44.39], [-6.16, -7.43, 44.3], [-10.62, -5.36, 42.84], [-6.12, -5.28, 42.83], [-3.92, -5.32, 41.43], [-8.37, -5.32, 41.42], [-8.39, -3.16, 39.93], [-8.36, -7.48, 39.93], [-6.15, -7.46, 38.53], [-6.15, -3.19, 38.5], [-6.17, -5.36, 37.02], [-10.57, -5.28, 37.02], [-8.37, -5.32, 35.61], [-3.93, -5.32, 35.61], [-8.39, -7.42, 34.12], [-8.36, -3.22, 34.12], [-6.15, -3.25, 32.73], [-6.14, -7.49, 32.59], [-10.75, -5.35, 31.11], [-6.23, -5.27, 31.12], [-4.03, -4.68, 29.77], [-8.48, -5.59, 29.68], [-8.5, -7.96, 28.59], [-6.31, -1.44, 49.04], [-4.9, -1.12, 47.03], [-7.62, -1.18, 46.98], [-3.92, -3.23, 45.78], [-8.4, -11.87, 45.74], [-6.15, -11.71, 44.39], [-1.72, -3.17, 44.3], [-6.17, -1.11, 42.84], [-1.68, -1.02, 42.83], [-8.37, -1.06, 41.43], [-3.93, -1.06, 41.42], [-8.39, -11.68, 39.93], [-3.91, -3.22, 39.93], [-1.7, -3.2, 38.53], [-6.15, -11.71, 38.5], [-1.73, -1.11, 37.02], [-6.12, -1.02, 37.02], [-3.92, -1.06, 35.61], [-8.37, -1.06, 35.61], [-3.95, -3.16, 34.12], [-8.36, -11.74, 34.12], [-6.14, -11.72, 32.62], [-1.73, -3.22, 32.68], [-6.25, -1.04, 31.37], [-1.92, -1.1, 31.18], [-13.03, -12.65, 31.43], [-8.59, -12.72, 29.98], [-4.26, -2.25, 28.64]], "relaxed_positions_A": [[-8.9, -6.84, 7.71], [-6.67, -1.93, 6.96], [-6.66, -3.14, 9.35], [-8.89, -4.64, 9.41], [-8.89, -6.39, 11.62], [-6.67, -1.71, 11.62], [-6.67, -3.19, 13.85], [-8.89, -4.68, 13.85], [-8.89, -6.39, 16.07], [-6.67, -1.71, 16.07], [-6.67, -3.19, 18.29], [-8.89, -4.68, 18.29], [-8.89, -6.39, 20.51], [-6.67, -1.71, 20.51], [-6.7, -3.2, 22.7], [-8.91, -4.69, 22.79], [-8.89, -6.1, 25.26], [-6.66, -1.71, 24.91], [-6.14, -3.39, 26.93], [-8.73, -4.2, 27.47], [-4.45, -6.84, 7.71], [-2.23, -1.93, 6.96], [-2.22, -3.14, 9.35], [-4.44, -4.64, 9.41], [-4.44, -6.39, 11.62], [-2.22, -1.71, 11.62], [-2.22, -3.19, 13.85], [-4.44, -4.68, 13.85], [-4.44, -6.39, 16.07], [-2.22, -1.71, 16.07], [-2.22, -3.19, 18.29], [-4.44, -4.68, 18.29], [-4.44, -6.39, 20.51], [-2.22, -1.71, 20.51], [-2.25, -3.24, 22.67], [-4.48, -4.71, 22.75], [-4.42, -6.62, 24.8], [-2.31, -1.8, 24.88], [-2.48, -3.47, 26.94], [-4.35, -5.38, 27.28], [-4.45, -0.45, 7.71], [-6.67, -8.32, 6.96], [-6.66, -9.53, 9.35], [-8.89, -11.02, 9.41], [-4.44, 0.0, 11.62], [-6.67, -8.1, 11.62], [-6.67, -9.58, 13.85], [-8.89, -11.07, 13.85], [-4.44, 0.0, 16.07], [-6.67, -8.1, 16.07], [-6.67, -9.58, 18.29], [-8.89, -11.07, 18.29], [-4.44, 0.0, 20.51], [-6.67, -8.1, 20.51], [-6.69, -9.63, 22.67], [-8.88, -11.13, 22.8], [-4.46, -0.02, 25.1], [-6.83, -8.01, 24.75], [-7.12, -9.6, 26.83], [-9.21, -11.12, 27.45], [-8.9, -0.45, 7.71], [-11.12, -8.32, 6.96], [-11.11, -9.53, 9.35], [-4.44, -11.02, 9.41], [0.0, 0.0, 11.62], [-11.11, -8.1, 11.62], [-11.11, -9.58, 13.85], [-4.44, -11.07, 13.85], [0.0, 0.0, 16.07], [-11.11, -8.1, 16.07], [-11.11, -9.58, 18.29], [-4.44, -11.07, 18.29], [0.0, 0.0, 20.51], [-11.11, -8.1, 20.51], [-11.04, -9.57, 22.78], [-4.42, -11.06, 22.74], [-0.1, -0.1, 24.92], [-10.95, -8.05, 25.01], [-11.28, -9.22, 27.43], [-4.69, -10.73, 26.74], [-6.31, -9.93, 49.1], [-4.9, -9.61, 47.1], [-7.62, -9.67, 47.05], [-12.81, -11.72, 45.84], [-3.96, -7.59, 45.8], [-10.59, -7.43, 44.46], [-10.61, -11.66, 44.37], [-6.18, -9.6, 42.9], [-10.57, -9.51, 42.9], [-8.37, -9.55, 41.49], [-3.93, -9.55, 41.48], [-3.95, -7.39, 39.99], [-12.81, -11.71, 39.99], [-10.6, -11.69, 38.6], [-10.6, -7.42, 38.57], [-10.62, -9.6, 37.09], [-6.13, -9.51, 37.08], [-3.93, -9.55, 35.68], [-8.38, -9.55, 35.67], [-12.84, -11.65, 34.18], [-3.92, -7.45, 34.18], [-10.61, -7.33, 32.78], [-10.61, -11.68, 32.87], [-5.94, -9.67, 31.08], [-10.38, -9.55, 31.43], [-8.35, -10.24, 29.87], [-3.47, -9.87, 29.69], [-12.63, -12.35, 28.83], [-10.75, -5.67, 49.1], [-9.35, -5.36, 47.1], [-3.17, -5.41, 47.05], [-8.36, -7.46, 45.84], [-8.4, -3.33, 45.8], [-6.15, -3.17, 44.46], [-6.17, -7.4, 44.37], [-10.62, -5.34, 42.9], [-6.13, -5.25, 42.9], [-3.93, -5.29, 41.49], [-8.38, -5.29, 41.48], [-8.39, -3.13, 39.99], [-8.36, -7.45, 39.99], [-6.15, -7.43, 38.6], [-6.15, -3.17, 38.57], [-6.18, -5.34, 37.09], [-10.57, -5.25, 37.08], [-8.37, -5.29, 35.68], [-3.93, -5.29, 35.67], [-8.39, -7.39, 34.18], [-8.36, -3.2, 34.18], [-6.15, -3.24, 32.82], [-6.15, -7.47, 32.64], [-10.75, -5.32, 31.14], [-6.2, -5.23, 31.18], [-4.04, -4.74, 29.79], [-8.45, -5.58, 29.73], [-8.47, -7.94, 28.61], [-6.31, -1.41, 49.1], [-4.9, -1.1, 47.1], [-7.62, -1.15, 47.05], [-3.92, -3.2, 45.84], [-8.4, -11.84, 45.8], [-6.15, -11.69, 44.46], [-1.72, -3.14, 44.37], [-6.18, -1.08, 42.9], [-1.68, -1.0, 42.9], [-8.37, -1.03, 41.49], [-3.93, -1.03, 41.48], [-8.39, -11.65, 39.99], [-3.92, -3.2, 39.99], [-1.71, -3.17, 38.6], [-6.15, -11.68, 38.57], [-1.73, -1.08, 37.09], [-6.13, -1.0, 37.08], [-3.93, -1.03, 35.68], [-8.38, -1.03, 35.67], [-3.95, -3.13, 34.18], [-8.36, -11.71, 34.18], [-6.12, -11.7, 32.71], [-1.75, -3.18, 32.72], [-6.24, -1.02, 31.43], [-1.94, -1.04, 31.23], [-13.02, -12.62, 31.42], [-8.63, -12.73, 29.95], [-4.26, -2.28, 28.66]], "largest_force_eV_per_A": 0.031}, "notes_on_the_results": {"warnings": ["r²SCAN inverts InGaSb₂'s bands, at least with spin–orbit coupling, so its shifts are those of its p and s levels at Γ, which were told apart once beforehand. Its edges are less sure for that.", "CuAlTe₂'s bare levels, and so the dipole, are those of its partly filled plane, and may be far from a real surface's. So may the line-up, where the crystals hardly bond.", "The joined cell has rearranged, moving an atom of Cu in CuAlTe₂ by 2.0 Å, and another search could end elsewhere."]}, "run_times": ["structure search with the learned potential PET-MAD and D3 (164 atoms): 366 s on 16 vCPUs (AMD EPYC).", "r²SCAN+rVV10 potentials and edges of a bulk crystal in our DFT code, 2 runs (4 to 8 atoms): 4 to 8 s each on 16 vCPUs (AMD EPYC).", "HSE06 band edges of a bulk crystal in our DFT code, 2 runs (4 to 8 atoms): 6 to 17 s each on 16 vCPUs (AMD EPYC).", "r²SCAN+rVV10 relaxation of a slab in our DFT code, 5 runs (80 to 164 atoms): 109 to 838 s each on 16 vCPUs (Intel Xeon).", "r²SCAN+rVV10 single point of a slab in our DFT code, 5 runs (80 to 164 atoms): 105 to 675 s each on 16 vCPUs (Intel Xeon)."]}